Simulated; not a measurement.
{"property": "segregation of a dopant, solute or vacancy to a planar fault", "host": "Ag", "host_structure": "fcc", "fault": "top of the slip by 1/6[1 1 -2] on (1 1 1)", "guest": "Rh on a site of Ag", "series": ["Guests on sites of Ag at the top of the slip by 1/6[1 1 -2] on (1 1 1) in fcc Ag"], "definition": "A segregation energy is that of the cell with the guest at a site, less that with it at the reference, 10.7 Å from the fault's middle. A negative one means that the fault binds the guest. The crystal has slipped by 0.52 of the vector, where its energy is highest, so a negative one lowers the barrier to slip.", "method": "r²SCAN, with plane waves and PAW, in a fixed periodic cell of 108 sites, in which the faults lie 21 Å apart and the guest 10.1 Å from its images. The learned potential PET-MAD, which knows no charge, relaxed 15 starts, with the guest or its neighbours pushed off each site. r²SCAN relaxed every atom, from each ideal site, keeping each start's symmetry, with each atomic plane's centre held sideways. The plane waves faded out smoothly about a cutoff of 450 eV, with Gaussian smearing of 0.2 eV, and energies are taken to zero width. It was relaxed on 4×4×1 k-points, and its energy is on 6×6×2. The DFT code's search for lower electronic states ran on each final structure, on the coarser mesh, and included magnetic ones. PBEsol and RPBE repeated the main sites as single points on r²SCAN's structures, at 360 and 360 eV. The structures were scaled by 0.988 for PBEsol and 1.026 for RPBE, which brings the pure host to that functional's own volume. There is no spin–orbit coupling, and no vibration or temperature. Neighbours are listed out to 3.54 Å, or to 1.22 times the nearest one's distance if that is more.", "known_errors": "These segregation energies haven't been checked against measurements. Wider or longer cells, or denser k-meshes, moved the energies of ten substitutional solutes in nonmagnetic elemental metals by 0.005 eV (5%) on average, and at most by 0.02. Larger cells weren't tried in compounds. A search with three times the starts and no symmetry changed one of 13 cases drawn at random, none of them an interstitial, by over 0.01 eV. That was Ni in TiN, by 0.06, which can leave its site in several directions. A metal's expansion is an estimate, corrected by the finer mesh's stress and a guessed stiffness, and can differ by 0.05 Å from its relaxed structure's.", "segregation_energy_on_the_site_nearest_the_fault's_middle_eV": {"r2SCAN": 0.063, "PBEsol": 0.076, "RPBE": 0.056}, "agreement": "The methods agree on the sign. They span 0.02, or 31% of their mean size.", "lowest_site_near_the_fault": {"height_ang": -5.96, "segregation_energy_eV": {"r2SCAN": -0.001, "PBEsol": 0.002, "RPBE": -0.001}}, "sites": [{"height_ang": -1.22, "segregation_energy_eV": {"r2SCAN": 0.063, "PBEsol": 0.076, "RPBE": 0.056}, "r2SCAN": {"without_the_guest": {"neighbours_ang": "2 Ag at 2.839, 9 Ag at 2.904, 1 Ag at 3.479, 1 Ag at 3.527", "bader_charge_e": 0.0}, "neighbours_ang": "2 Ag at 2.800, 5 Ag at 2.861, 2 Ag at 2.865, 2 Ag at 2.874, 1 Ag at 3.480, 1 Ag at 3.523", "move_off_the_site_ang": 0.01, "bader_charge_e": -0.24, "segregation_on_the_coarser_mesh_eV": 0.055}}, {"height_ang": -3.59, "segregation_energy_eV": {"r2SCAN": 0.01, "PBEsol": 0.016, "RPBE": 0.007}, "r2SCAN": {"without_the_guest": {"neighbours_ang": "12 Ag at 2.903", "bader_charge_e": 0.0}, "neighbours_ang": "3 Ag at 2.863, 9 Ag at 2.869", "move_off_the_site_ang": 0.0, "bader_charge_e": -0.24, "segregation_on_the_coarser_mesh_eV": 0.016}}, {"height_ang": -5.96, "segregation_energy_eV": {"r2SCAN": -0.001, "PBEsol": 0.002, "RPBE": -0.001}, "r2SCAN": {"without_the_guest": {"neighbours_ang": "12 Ag at 2.903", "bader_charge_e": 0.0}, "neighbours_ang": "10 Ag at 2.867, 2 Ag at 2.870", "move_off_the_site_ang": 0.0, "bader_charge_e": -0.24, "segregation_on_the_coarser_mesh_eV": 0.007}}, {"height_ang": -8.33, "segregation_energy_eV": {"r2SCAN": 0.0}, "r2SCAN": {"without_the_guest": {"neighbours_ang": "12 Ag at 2.903", "bader_charge_e": 0.0}, "neighbours_ang": "12 Ag at 2.867", "move_off_the_site_ang": 0.0, "bader_charge_e": -0.24, "segregation_on_the_coarser_mesh_eV": 0.002}}, {"height_ang": -10.7, "role": "the reference", "stands_at_eV": 0.0, "r2SCAN": {"without_the_guest": {"neighbours_ang": "12 Ag at 2.903", "bader_charge_e": 0.0}, "neighbours_ang": "8 Ag at 2.866, 4 Ag at 2.870", "move_off_the_site_ang": 0.0, "bader_charge_e": -0.24}}], "change_in_the_fault's_energy_for_each_percent_of_those_sites_mJ_per_m2": {"about": "It's an estimate for dilute guests spread at random, with no segregation. One part sums the energies on the 6 atomic planes of Ag nearest the fault, and is uncertain by about 0.7, from the reference alone. The other is from the fault's own stress, as each per cent changes the lattice by −0.088%, taken as alike along all axes.", "r2SCAN": 2.6, "its_parts": {"from_the_sites": 3.2, "from_the_lattice": -0.6}}, "relaxation_volume_at_the_reference_from_the_cell's_pressure_r2SCAN_ang3": -4.6, "clean_fault_r2SCAN": {"energy_mJ_per_m2": 103, "expansion_along_the_normal_ang": 0.07, "volume_for_each_site_ang3": 17.36}, "perfect_crystal_r2SCAN": {"space_group": "Fm-3m (225)", "unstrained_cell_to_which_the_indices_refer": {"a_ang": 4.105, "b_ang": 4.105, "c_ang": 4.105, "alpha": 90.0, "beta": 90.0, "gamma": 90.0}, "bulk_modulus_at_fixed_shape_and_sites_GPa": 103}, "structures_r2SCAN": {"about": "The atoms are those nearest the guest, in Å from it, with z along the fault's normal.", "cell_ang": [[8.708, -5.028, 0.0], [0.0, 10.055, 0.0], [0.755, 0.436, 21.407]], "at_a_height_of_-1.22_ang": ["Rh 0.000 0.000 0.000", "Ag 0.741 -1.227 2.406", "Ag -0.692 1.255 2.406", "Ag -1.435 -0.828 -2.330", "Ag 1.427 2.481 0.013", "Ag 2.862 -0.005 0.013", "Ag 1.433 -0.828 -2.335", "Ag -0.001 1.655 -2.335", "Ag -1.430 -2.483 0.014", "Ag -2.865 0.003 0.014", "Ag 1.435 -2.490 0.003", "Ag -1.439 2.488 0.003", "Ag -2.146 -1.239 2.444", "Ag 2.200 1.270 2.441", "Ag 2.909 1.679 -2.359", "Ag -0.002 -3.361 -2.361", "Ag -2.912 1.679 -2.361", "Ag -0.697 -3.754 2.445", "Ag -3.599 1.273 2.445", "Ag 3.655 -1.243 2.445", "Ag 0.751 3.787 2.445", "Ag -0.695 -0.402 4.806", "Ag 2.205 -3.751 2.438", "Ag -2.146 3.785 2.438", "Ag 1.450 0.837 -4.721", "Ag -0.002 -1.677 -4.720", "Ag -1.453 0.837 -4.720", "Ag 2.895 -3.351 -2.355", "Ag -1.454 4.182 -2.355", "Ag -4.351 -0.835 -2.352"], "at_the_reference": ["Rh 0.000 0.000 0.000", "Ag 0.000 -1.656 2.339", "Ag 1.434 -0.828 -2.339", "Ag -1.434 0.828 2.339", "Ag 0.000 1.656 -2.339", "Ag 1.434 0.828 2.340", "Ag -1.434 -0.828 -2.340", "Ag 1.435 -2.485 0.000", "Ag -1.435 2.485 0.000", "Ag 1.435 2.485 0.000", "Ag 2.870 0.000 0.000", "Ag -1.435 -2.485 0.000", "Ag -2.870 0.000 0.000", "Ag 2.909 1.680 -2.369", "Ag -2.909 -1.680 2.369", "Ag 0.000 -3.359 -2.368", "Ag 2.909 -1.680 2.368", "Ag -2.909 1.680 -2.368", "Ag 0.000 3.359 2.368", "Ag 1.451 -0.838 4.728", "Ag 0.000 -1.675 -4.728", "Ag 0.000 1.675 4.728", "Ag -1.451 0.838 -4.728", "Ag 1.451 0.838 -4.729", "Ag -1.451 -0.838 4.729", "Ag 2.897 3.350 2.363", "Ag -4.349 -0.834 -2.363", "Ag 4.349 0.834 2.363", "Ag -2.897 -3.350 -2.363", "Ag 1.452 -4.183 2.363"]}, "run_times": ["r²SCAN relaxation of the perfect crystal, in the DFT code (1 atoms): 11 s on 8 vCPUs (AMD EPYC).", "r²SCAN single points of the perfect crystal, in the DFT code (9 atoms): 43 s on 8 vCPUs (AMD EPYC).", "r²SCAN relaxations and single points along a slip, in the DFT code, 2 runs (9 atoms): 97 to 761 s each on 16 vCPUs (AMD EPYC).", "a search of a guest's sites and forms on the learned potential PET-MAD (108 atoms): 34 s on 16 vCPUs (Intel Xeon).", "r²SCAN runs of the wide cell without a guest, in the DFT code, 2 runs (108 atoms): 125 to 490 s each on 16 vCPUs (AMD EPYC, Intel Xeon 6975P-C).", "r²SCAN relaxation and single point of a guest at one site, in the DFT code, 5 runs (108 atoms): 1,084 to 2,825 s each on 16 vCPUs (AMD EPYC, AMD EPYC 9755, Intel Xeon).", "PBEsol search for the perfect crystal's volume, in the DFT code (1 atoms): 5 s on 8 vCPUs (AMD EPYC).", "PBEsol single points on r²SCAN's structures, in the DFT code, 4 runs (108 atoms): 515 to 1,151 s each on 16 vCPUs (AMD EPYC, Intel Xeon).", "RPBE search for the perfect crystal's volume, in the DFT code (1 atoms): 6 s on 8 vCPUs (AMD EPYC).", "RPBE single points on r²SCAN's structures, in the DFT code, 4 runs (108 atoms): 372 to 1,008 s each on 16 vCPUs (AMD EPYC, Intel Xeon, Intel Xeon 6975P-C)."]}